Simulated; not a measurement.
{"material": "P31c Si₃N₄(10-10) on Cmme Pb₂OClF(010)", "family": "junctions of semiconductors and insulators", "design": {"substrate": "Pb2OClF", "film": "Si3N4 P31c", "fit": 1}, "method": "One abrupt interface between two stoichiometric slabs in vacuum, at 0 K, with the film strained to the substrate. Indices are on the axes of each space group's standard setting. Each crystal was relaxed beforehand in r²SCAN+rVV10 in VASP. The learned potential PET-MAD ranked its faces and endings, and with D3 chose the arrangement, and but for magnetic metals and some other magnets set the film's thinning and inner displacements and each slab's far face, which DFT holds as they are. r²SCAN+rVV10 in our DFT code (PAW, 480 eV, dipole correction) relaxed up to 6 Å on each side of the interface, and the same atoms of each slab alone, for up to three pairs of endings. The values are those of the pair with the highest work of separation less the cost of its two cuts, which is the potential's less what the bare slabs gain in DFT. Band edges are those of the unstrained bulk crystals in HSE06, plus any spin–orbit shift from r²SCAN in VASP, lined up by the atoms' potentials in each slab's middle, and followed to the interface along any field there.", "check_against_measurements": {"summary": "The valence offsets were compared with published measurements on 103 pairs, whatever face was measured, and the conduction offsets on 40, many of them derived from measured gaps. They were 0.91 and 0.93 eV off (root mean square). Half of the valence offsets were within 0.38 eV, but 19 missed by over 1 eV, and the worst by 3.9 eV. Sorted afterwards, those with a face that is said to be made neutral by a partly filled plane, or with a warning of a field, did no better than predicting no change, and those with a gap of over 6 eV were about 1.2 eV off. The work and the dipole are unchecked. About a fifth of the library was added after this comparison: most of its magnets, ordered alloys and semimetals, every crystal of over 24 atoms, and those with Pr, Nd or a noble gas.", "properties": {"valence offset": {"bar": "missed, with a mean error in a change of 0.92 eV, against a bar of 0.35 and 1.76 for predicting no change", "least_change_taken_as_resolved": "0.95 eV"}, "conduction offset": {"bar": "missed, with a mean error in a change of 0.70 eV, against a bar of 0.35 and 1.42 for predicting no change", "least_change_taken_as_resolved": "0.95 eV"}}}, "known_limit": "Our DFT code often warns that a k-mesh, which is shifted off Γ, lacks the crystal's symmetry. For 107 bulk crystals with that warning, the HSE06 gaps were within 0.1 eV of VASP's. Its effect on the slabs is untested.", "warnings": ["Only those faces of Si₃N₄ that have small cells were tried, so it may have one of lower energy.", "Nothing tests how far the two crystals would react in time, or whether this interface could be grown. Other faces, endings or oxygen contents can give very different values."], "caution": "Some of these results are doubtful; see the notes after them.", "substrate": {"formula": "Pb2OClF", "space_group": "Cmme", "lattice_lengths_A": [5.727, 12.467, 5.735], "face": "(010)", "cells_in_the_ending": 1, "outer_planes_before_relaxing": "Cl, Pb₂ at 1.8 Å (the cut goes through a plane of Cl₂, and leaves it partly filled, with Cl)", "on_the_relaxed_bare_face": "each element's outermost atom lies at a depth of 0.0 Å for Cl, 1.4 Å for Pb, 2.7 Å for O and 2.7 Å for F", "hse06_gap_eV": 3.34, "r2scan_rvv10_gap_without_spin_orbit_coupling_eV": 2.87, "spin_orbit_coupling_included": true, "bare_ionisation_energy_eV": 7.21, "bare_electron_affinity_eV": 3.87}, "film": {"formula": "Si3N4", "space_group": "P31c", "lattice_lengths_A": [7.744, 7.744, 5.614], "face": "(10-10)", "cells_in_the_ending": 1, "outer_planes_before_relaxing": "N₂, Si₂N at 0.5 Å, Si at 1.1 Å, Si at 1.7 Å (the cut goes through a plane of N₄, and leaves it partly filled, with N₂)", "on_the_relaxed_bare_face": "each element's outermost atom lies at a depth of 0.0 Å for N and 0.8 Å for Si", "note": "The lattice lengths are the unstrained crystal's, and the bare levels the strained film's.", "hse06_gap_eV": 6.14, "r2scan_rvv10_gap_without_spin_orbit_coupling_eV": 5.31, "spin_orbit_coupling_included": false, "bare_ionisation_energy_eV": 8.69, "bare_electron_affinity_eV": 2.55}, "fit": "3 cells of Si₃N₄(10-10) on 4 of Pb₂OClF(010), with [1-210] along [10-1], in 131.4 Å² and 372 atoms; the film is strained by +4.7% and −3.8% in the plane and −0.4% along its normal", "values": {"valence_offset_eV": 0.11, "conduction_offset_eV": 2.92, "work_of_separation_J_per_m2": 1.06, "shortest_distance_across_A": 2.17, "interface_dipole_eV": 1.6, "alignment": "between types I and II, as the two valence edges are nearly level"}, "standard_errors": {"work_of_separation_J_per_m2": 0.28, "valence_offset_eV": 0.67, "conduction_offset_eV": 0.67, "interface_dipole_eV": 0.36, "shortest_distance_across_A": 0.03}, "definitions": {"valence_offset_eV": "The film's valence edge less the substrate's.", "conduction_offset_eV": "The film's conduction edge less the substrate's.", "work_of_separation_J_per_m2": "The energy to part the interface into two relaxed slabs, with the film still strained.", "shortest_distance_across_A": "The shortest distance between an atom of the substrate and one of the film.", "interface_dipole_eV": "How far joining raises the film's levels against the substrate's, from where a common vacuum level puts them.", "standard_errors": "Rough allowances for tied endings, a field in a slab, charge in r²SCAN's bands or a semimetal's gap on the k-mesh. They aren't statistical, and leave out the method's own error."}, "search": ["the learned potential PET-MAD, with D3's dispersion, relaxed 32 placings of 2 pairs of endings, and has a work of separation of 1.09 J/m² for this one", "Pb₂OClF ends, before relaxing and in one cell of its face, in Cl, Pb₂ at 1.8 Å (the cut goes through a plane of Cl₂, and leaves it partly filled, with Cl)", "Si₃N₄ ends, before relaxing and in one cell of its face, in N₂, Si₂N at 0.5 Å, Si at 1.1 Å, Si at 1.7 Å (the cut goes through a plane of N₄, and leaves it partly filled, with N₂)"], "other_endings": ["in the same DFT with Si₃N₄ ending in Si, SiN at 0.7 Å, N₄ at 1.2 Å, Si at 1.7 Å (the cut goes through a plane of Si₂, and leaves it partly filled, with Si), which ranks 0.14 J/m² behind: valence offset +1.46 eV, conduction offset +4.27 eV, dipole +0.88 eV and work of separation 0.50 J/m², with a bare ionisation energy of 6.62 eV for Si₃N₄ and Si–Cl nearest across (its joined cell's furthest atom, of Si, moved 1.03 Å; less sure, for states deep in a bare slab's gap)", "another pair of endings ties with the first, in this ranking or in the potential's alone, so its values could have come first"], "bonding": "shortest distance across 2.17 Å (Si–Cl, the film's atom first); contacts within 1.17 times their covalent radii and 0.7 Å of both atoms' shortest: Si–Cl 3.8 per nm² at 2.17–2.48 Å, N–Pb 0.8 per nm² at 2.52 Å", "structure": {"cell_A": [[5.727, 5.735, 0.0], [-11.453, 11.469, 0.0], [0.0, 0.0, 53.76]], "symbols": "Cl Pb Pb O O F F Pb Pb Cl Cl Pb Pb O O F F Pb Pb Cl Cl Pb Pb O O F F Pb Pb Cl Cl Pb Pb O O F F Pb Pb Cl Cl Pb Pb O O F F Pb Pb Cl Cl Pb Pb O O F F Pb Pb Cl Cl Pb Pb O O F F Pb Pb Cl Cl Pb Pb O O F F Pb Pb Cl Cl Pb Pb O O F F Pb Pb Cl Cl Pb Pb O O F F Pb Pb Cl Cl Pb Pb O O F F Pb Pb Cl Cl Pb Pb O O F F Pb Pb Cl N N N Si Si Si Si N N N N N Si Si Si Si N N N N N Si Si Si Si N N N N N N Si Si Si Si N N N N N Si Si Si Si N N N N N Si Si Si Si N N N N N N Si Si Si Si N N N N N Si Si Si Si N N N N N Si Si Si Si N N N N N N Si Si Si Si N N N N N Si Si Si Si N N N N N Si Si Si Si N N N N N N Si Si Si Si N N N N N Si Si Si Si N N N N N Si Si Si Si N N N N N N Si Si Si Si N N N N N Si Si Si Si N N N N N Si Si Si Si N N N N N N Si Si Si Si N N N N N Si Si Si Si N N N N N Si Si Si Si N N N N N N Si Si Si Si N N N N N Si Si Si Si N N N N N Si Si Si Si N N N N N N Si Si Si Si N N N N N Si Si Si Si N N N N N Si Si Si Si N N N", "substrate_atoms": 120, "positions_from_the_learned_potential_A": [[-5.72, 10.24, 7.28], [-2.86, 10.16, 8.75], [-5.73, 6.95, 8.7], [-4.28, 5.78, 10.04], [-1.45, 5.78, 10.03], [-4.25, 8.64, 10.06], [-1.48, 8.64, 10.06], [-2.87, 7.03, 11.37], [-5.73, 10.23, 11.32], [-2.86, 10.19, 13.19], [-5.73, 7.01, 13.19], [-5.73, 10.2, 15.01], [-2.86, 7.01, 15.01], [-1.43, 5.73, 16.31], [-4.29, 5.73, 16.31], [-1.43, 8.6, 16.31], [-4.29, 8.6, 16.31], [-5.73, 7.01, 17.61], [-2.86, 10.2, 17.61], [-5.73, 10.19, 19.43], [-2.86, 7.01, 19.43], [-2.9, 10.22, 21.27], [-5.71, 7.01, 21.31], [-4.32, 5.74, 22.75], [-1.48, 5.73, 22.53], [-4.23, 8.56, 22.65], [-1.47, 8.59, 22.57], [-2.8, 7.04, 23.89], [-0.11, 10.14, 23.86], [-4.0, 5.33, 26.28], [-5.72, 15.97, 7.28], [-8.59, 10.16, 8.75], [-5.73, 12.68, 8.7], [-4.28, 11.51, 10.04], [-1.45, 11.52, 10.03], [-4.25, 14.38, 10.06], [-7.2, 8.64, 10.06], [-2.87, 12.76, 11.37], [-5.73, 15.96, 11.32], [-8.59, 10.19, 13.19], [-5.73, 12.75, 13.19], [-5.73, 15.93, 15.01], [-2.86, 12.74, 15.01], [-1.43, 11.47, 16.31], [-4.29, 11.47, 16.31], [-7.16, 8.6, 16.31], [-4.29, 14.34, 16.31], [-5.73, 12.74, 17.61], [-8.59, 10.2, 17.61], [-5.73, 15.92, 19.43], [-2.86, 12.75, 19.43], [-8.58, 10.27, 21.32], [-5.64, 12.75, 21.28], [-4.26, 11.42, 22.64], [-1.41, 11.43, 22.55], [-4.21, 14.32, 22.61], [-7.06, 8.61, 22.53], [-2.75, 12.77, 23.97], [-5.74, 10.24, 23.91], [-5.15, 12.56, 25.65], [0.0, 4.5, 7.28], [2.86, 4.42, 8.75], [-0.0, 1.21, 8.7], [-10.0, 11.51, 10.04], [-7.18, 11.52, 10.03], [1.48, 2.91, 10.06], [-7.2, 14.38, 10.06], [-8.59, 12.76, 11.37], [-0.0, 4.5, 11.32], [2.86, 4.46, 13.19], [-0.0, 1.28, 13.19], [-0.0, 4.46, 15.01], [-8.59, 12.74, 15.01], [-7.16, 11.47, 16.31], [-10.02, 11.47, 16.31], [-7.16, 14.34, 16.31], [1.43, 2.87, 16.31], [-0.0, 1.27, 17.61], [2.86, 4.46, 17.61], [0.0, 4.46, 19.43], [-8.59, 12.75, 19.43], [2.91, 4.56, 21.28], [-0.03, 1.17, 21.31], [-10.0, 11.47, 22.67], [-7.13, 11.55, 22.59], [1.41, 2.9, 22.21], [-6.96, 14.44, 22.44], [-8.53, 12.96, 23.79], [-5.69, 15.86, 23.96], [0.41, 1.4, 25.88], [0.0, 10.24, 7.28], [-2.86, 4.42, 8.75], [-0.0, 6.95, 8.7], [1.45, 5.78, 10.04], [4.27, 5.78, 10.03], [1.48, 8.64, 10.06], [-1.48, 2.91, 10.06], [2.86, 7.03, 11.37], [-0.0, 10.23, 11.32], [-2.86, 4.46, 13.19], [0.0, 7.01, 13.19], [0.0, 10.2, 15.01], [2.86, 7.01, 15.01], [4.29, 5.73, 16.31], [1.43, 5.73, 16.31], [-1.43, 2.87, 16.31], [1.43, 8.6, 16.31], [0.0, 7.01, 17.61], [-2.86, 4.46, 17.61], [-0.0, 10.19, 19.43], [2.86, 7.01, 19.43], [-2.95, 4.48, 21.27], [-0.01, 6.96, 21.24], [1.39, 5.79, 22.61], [4.27, 5.72, 22.76], [1.28, 8.67, 22.61], [-1.65, 2.8, 22.39], [2.75, 7.04, 23.96], [-0.06, 4.28, 23.72], [2.23, 4.67, 25.7], [1.52, 4.75, 46.29], [4.33, 5.57, 46.48], [-0.23, 2.49, 46.13], [-4.24, 4.77, 45.77], [2.88, 5.42, 45.77], [0.68, 3.64, 45.39], [-0.51, 6.21, 44.21], [1.7, 2.72, 44.16], [-0.22, 4.57, 44.17], [-3.69, 4.16, 44.21], [3.04, 5.68, 44.03], [0.74, 7.21, 43.72], [0.76, 8.96, 43.5], [-2.91, 5.31, 43.17], [1.93, 6.22, 42.87], [-0.25, 4.09, 42.52], [-0.28, 2.39, 42.27], [-1.8, 4.7, 41.98], [1.1, 5.04, 41.89], [4.67, 5.53, 41.82], [2.66, 7.33, 41.74], [-1.4, 1.42, 41.37], [1.64, 8.3, 40.74], [-1.93, 4.74, 40.25], [1.01, 5.43, 40.21], [0.58, 7.11, 39.99], [-0.32, 4.4, 39.7], [-1.19, 1.64, 39.67], [-3.1, 3.56, 39.67], [1.59, 2.48, 39.63], [2.49, 5.2, 39.34], [-0.9, 7.34, 39.13], [-0.02, 2.82, 39.08], [3.55, 6.38, 38.59], [-3.32, 3.34, 37.95], [4.56, 5.42, 37.57], [2.73, 7.43, 37.53], [-0.8, 6.94, 37.45], [0.13, 2.78, 37.36], [-2.19, 4.31, 37.05], [-2.15, 6.03, 36.8], [-0.04, 8.15, 36.46], [-0.99, 3.38, 36.2], [2.62, 6.99, 35.85], [2.59, 5.26, 35.61], [1.08, 7.56, 35.29], [-1.76, 2.16, 35.21], [1.77, 2.66, 35.12], [-0.21, 4.47, 35.08], [1.45, 4.3, 34.7], [-1.22, 5.43, 34.06], [0.93, 7.61, 33.57], [-1.85, 2.57, 33.53], [-2.29, 4.24, 33.31], [2.54, 7.26, 33.02], [1.67, 4.51, 32.99], [-0.23, 6.42, 32.98], [4.45, 5.35, 32.95], [-0.38, 2.33, 32.66], [-3.76, 4.48, 32.44], [2.84, 5.69, 32.4], [0.69, 3.51, 31.92], [-0.47, 6.22, 31.31], [1.66, 2.54, 30.9], [-0.11, 4.59, 30.86], [-3.65, 4.08, 30.78], [2.96, 5.54, 30.69], [0.65, 7.17, 30.43], [0.76, 8.87, 30.13], [-2.87, 5.3, 29.83], [1.8, 6.16, 29.59], [-0.24, 4.17, 29.2], [-0.26, 2.48, 28.92], [-1.78, 4.76, 28.65], [0.95, 5.15, 28.43], [4.75, 5.65, 28.32], [2.63, 7.3, 28.73], [-1.52, 1.59, 28.11], [1.84, 8.15, 27.46], [-1.82, 4.34, 26.99], [0.66, 5.74, 26.77], [0.88, 7.33, 26.41], [-0.73, 5.08, 26.06], [-2.26, 2.72, 26.8], [-2.3, 8.57, 46.29], [0.51, 9.39, 46.48], [-4.05, 6.31, 46.13], [-8.06, 8.59, 45.77], [-0.94, 9.24, 45.77], [-3.13, 7.46, 45.39], [-4.33, 10.03, 44.21], [-2.12, 6.54, 44.16], [-4.04, 8.39, 44.17], [-7.5, 7.98, 44.21], [-0.77, 9.51, 44.03], [-3.08, 11.03, 43.72], [-3.05, 12.78, 43.5], [-6.73, 9.14, 43.17], [-1.88, 10.05, 42.87], [-4.07, 7.91, 42.52], [-4.09, 6.22, 42.27], [-5.61, 8.52, 41.98], [-2.72, 8.86, 41.89], [0.85, 9.35, 41.82], [-1.16, 11.15, 41.74], [-5.22, 5.25, 41.37], [-2.18, 12.12, 40.74], [-5.75, 8.56, 40.25], [-2.81, 9.26, 40.21], [-3.24, 10.93, 39.99], [-4.14, 8.22, 39.7], [-5.01, 5.47, 39.67], [-6.91, 7.38, 39.67], [-2.23, 6.31, 39.63], [-1.33, 9.02, 39.34], [-4.71, 11.17, 39.13], [-3.84, 6.65, 39.08], [-0.27, 10.21, 38.59], [-7.14, 7.16, 37.95], [0.74, 9.25, 37.57], [-1.09, 11.26, 37.53], [-4.62, 10.76, 37.45], [-3.69, 6.61, 37.36], [-6.01, 8.13, 37.05], [-5.97, 9.86, 36.8], [-3.85, 11.97, 36.46], [-4.81, 7.2, 36.2], [-1.2, 10.81, 35.85], [-1.23, 9.09, 35.61], [-2.74, 11.38, 35.29], [-5.57, 5.99, 35.21], [-2.05, 6.48, 35.12], [-4.03, 8.3, 35.08], [-2.37, 8.12, 34.7], [-5.04, 9.25, 34.06], [-2.88, 11.43, 33.57], [-5.67, 6.39, 33.53], [-6.1, 8.06, 33.31], [-1.28, 11.09, 33.02], [-2.14, 8.34, 32.99], [-4.05, 10.25, 32.98], [0.63, 9.18, 32.95], [-4.2, 6.15, 32.66], [-7.58, 8.3, 32.44], [-0.97, 9.52, 32.4], [-3.13, 7.36, 31.93], [-4.25, 10.09, 31.26], [-2.12, 6.39, 30.94], [-3.88, 8.45, 30.86], [-7.52, 7.93, 30.73], [-0.8, 9.49, 30.65], [-3.11, 11.05, 30.32], [-3.13, 12.77, 30.03], [-6.72, 9.14, 29.76], [-1.89, 10.15, 29.49], [-4.01, 8.03, 29.21], [-4.05, 6.3, 29.04], [-5.53, 8.59, 28.62], [-2.74, 9.01, 28.43], [0.95, 9.34, 28.45], [-1.05, 11.3, 28.45], [-5.14, 5.25, 28.24], [-2.03, 12.26, 27.28], [-5.65, 8.37, 26.92], [-3.18, 9.64, 26.89], [-2.67, 11.05, 26.28], [-4.29, 8.72, 26.08], [-6.87, 7.54, 26.26], [-6.12, 12.39, 46.29], [-3.31, 13.22, 46.48], [-7.86, 10.14, 46.13], [-0.43, 0.94, 45.77], [-4.76, 13.06, 45.77], [-6.95, 11.28, 45.39], [-8.15, 13.85, 44.21], [-5.94, 10.37, 44.16], [-7.86, 12.21, 44.17], [0.13, 0.33, 44.21], [-4.59, 13.33, 44.03], [-6.9, 14.85, 43.72], [4.58, 5.13, 43.5], [0.91, 1.49, 43.17], [-5.7, 13.87, 42.87], [-7.89, 11.74, 42.52], [-7.91, 10.04, 42.27], [-9.43, 12.34, 41.98], [-6.54, 12.68, 41.89], [-2.97, 13.17, 41.82], [-4.98, 14.97, 41.74], [-9.04, 9.07, 41.37], [-6.0, 15.94, 40.74], [-9.56, 12.38, 40.25], [-6.62, 13.08, 40.21], [-7.06, 14.75, 39.99], [-7.96, 12.04, 39.7], [-8.83, 9.29, 39.67], [-10.73, 11.2, 39.67], [-6.05, 10.13, 39.63], [-5.15, 12.84, 39.34], [2.92, 3.52, 39.13], [-7.66, 10.47, 39.08], [-4.09, 14.03, 38.59], [-10.95, 10.98, 37.95], [-3.08, 13.07, 37.57], [-4.91, 15.08, 37.53], [3.02, 3.11, 37.45], [-7.51, 10.43, 37.36], [-9.82, 11.96, 37.05], [1.67, 2.21, 36.8], [3.78, 4.33, 36.46], [-8.63, 11.02, 36.2], [-5.01, 14.63, 35.85], [-5.05, 12.91, 35.61], [-6.55, 15.21, 35.29], [-9.39, 9.81, 35.21], [-5.87, 10.3, 35.12], [-7.85, 12.12, 35.08], [-6.18, 11.94, 34.7], [-8.86, 13.08, 34.06], [-6.7, 15.25, 33.57], [-9.49, 10.21, 33.53], [-9.92, 11.88, 33.31], [-5.1, 14.91, 33.02], [-5.96, 12.16, 32.99], [-7.87, 14.07, 32.98], [-3.19, 13.0, 32.95], [-8.01, 9.97, 32.66], [0.06, 0.65, 32.44], [-4.79, 13.34, 32.4], [-6.94, 11.17, 31.92], [-8.13, 13.87, 31.28], [-5.93, 10.21, 30.89], [-7.76, 12.23, 30.86], [0.11, 0.28, 30.75], [-4.68, 13.18, 30.71], [-7.03, 14.83, 30.39], [4.54, 5.08, 30.04], [0.9, 1.47, 29.74], [-5.85, 13.83, 29.62], [-7.86, 11.81, 29.19], [-7.88, 10.1, 28.9], [-9.39, 12.39, 28.59], [-6.57, 12.71, 28.49], [-3.03, 13.26, 28.33], [-5.02, 15.04, 28.83], [-9.21, 9.25, 28.14], [-5.83, 15.81, 27.49], [-9.41, 11.9, 26.92], [-6.85, 13.24, 26.84], [-6.79, 14.86, 26.56], [-8.01, 12.25, 26.13], [-9.89, 10.26, 26.8]], "relaxed_positions_A": [[-5.72, 10.24, 7.28], [-2.86, 10.16, 8.75], [-5.73, 6.95, 8.7], [-4.28, 5.78, 10.04], [-1.45, 5.78, 10.03], [-4.25, 8.64, 10.06], [-1.48, 8.64, 10.06], [-2.87, 7.03, 11.37], [-5.73, 10.23, 11.32], [-2.86, 10.19, 13.19], [-5.73, 7.01, 13.19], [-5.73, 10.2, 15.01], [-2.86, 7.01, 15.01], [-1.43, 5.73, 16.31], [-4.29, 5.73, 16.31], [-1.43, 8.6, 16.31], [-4.29, 8.6, 16.31], [-5.73, 7.01, 17.61], [-2.86, 10.2, 17.61], [-5.73, 10.19, 19.43], [-2.86, 7.01, 19.43], [-2.91, 10.21, 21.24], [-5.7, 7.0, 21.28], [-4.32, 5.73, 22.73], [-1.47, 5.72, 22.52], [-4.23, 8.55, 22.63], [-1.47, 8.59, 22.54], [-2.8, 7.04, 23.85], [-0.1, 10.13, 23.83], [-4.01, 5.32, 26.27], [-5.72, 15.97, 7.28], [-8.59, 10.16, 8.75], [-5.73, 12.68, 8.7], [-4.28, 11.51, 10.04], [-1.45, 11.52, 10.03], [-4.25, 14.38, 10.06], [-7.2, 8.64, 10.06], [-2.87, 12.76, 11.37], [-5.73, 15.96, 11.32], [-8.59, 10.19, 13.19], [-5.73, 12.75, 13.19], [-5.73, 15.93, 15.01], [-2.86, 12.74, 15.01], [-1.43, 11.47, 16.31], [-4.29, 11.47, 16.31], [-7.16, 8.6, 16.31], [-4.29, 14.34, 16.31], [-5.73, 12.74, 17.61], [-8.59, 10.2, 17.61], [-5.73, 15.92, 19.43], [-2.86, 12.75, 19.43], [-8.58, 10.27, 21.3], [-5.64, 12.74, 21.27], [-4.26, 11.41, 22.63], [-1.41, 11.42, 22.53], [-4.21, 14.31, 22.59], [-7.07, 8.6, 22.5], [-2.74, 12.76, 23.92], [-5.74, 10.22, 23.89], [-5.17, 12.57, 25.62], [0.0, 4.5, 7.28], [2.86, 4.42, 8.75], [-0.0, 1.21, 8.7], [-10.0, 11.51, 10.04], [-7.18, 11.52, 10.03], [1.48, 2.91, 10.06], [-7.2, 14.38, 10.06], [-8.59, 12.76, 11.37], [-0.0, 4.5, 11.32], [2.86, 4.46, 13.19], [0.0, 1.28, 13.19], [0.0, 4.46, 15.01], [-8.59, 12.74, 15.01], [-7.16, 11.47, 16.31], [-10.02, 11.47, 16.31], [-7.16, 14.34, 16.31], [1.43, 2.87, 16.31], [0.0, 1.27, 17.61], [2.86, 4.46, 17.61], [0.0, 4.46, 19.43], [-8.59, 12.75, 19.43], [2.91, 4.56, 21.26], [-0.03, 1.16, 21.29], [-10.0, 11.47, 22.66], [-7.13, 11.54, 22.59], [1.41, 2.9, 22.18], [-6.95, 14.44, 22.41], [-8.53, 12.97, 23.76], [-5.68, 15.84, 23.94], [0.4, 1.39, 25.86], [0.0, 10.24, 7.28], [-2.86, 4.42, 8.75], [-0.0, 6.95, 8.7], [1.45, 5.78, 10.04], [4.27, 5.78, 10.03], [1.48, 8.64, 10.06], [-1.48, 2.91, 10.06], [2.86, 7.03, 11.37], [-0.0, 10.23, 11.32], [-2.86, 4.46, 13.19], [0.0, 7.01, 13.19], [0.0, 10.2, 15.01], [2.86, 7.01, 15.01], [4.29, 5.73, 16.31], [1.43, 5.73, 16.31], [-1.43, 2.87, 16.31], [1.43, 8.6, 16.31], [0.0, 7.01, 17.61], [-2.86, 4.46, 17.61], [0.0, 10.19, 19.43], [2.86, 7.01, 19.43], [-2.94, 4.48, 21.24], [-0.01, 6.95, 21.22], [1.39, 5.79, 22.6], [4.28, 5.72, 22.76], [1.28, 8.67, 22.58], [-1.65, 2.8, 22.37], [2.76, 7.04, 23.93], [-0.06, 4.28, 23.71], [2.22, 4.69, 25.68], [1.52, 4.75, 46.3], [4.33, 5.57, 46.49], [-0.23, 2.49, 46.14], [-4.24, 4.77, 45.78], [2.88, 5.42, 45.79], [0.69, 3.64, 45.4], [-0.51, 6.2, 44.22], [1.7, 2.72, 44.17], [-0.22, 4.57, 44.18], [-3.68, 4.15, 44.22], [3.05, 5.68, 44.04], [0.74, 7.21, 43.73], [0.77, 8.95, 43.51], [-2.91, 5.31, 43.18], [1.94, 6.22, 42.88], [-0.25, 4.09, 42.53], [-0.27, 2.39, 42.28], [-1.79, 4.69, 41.99], [1.1, 5.03, 41.9], [4.67, 5.53, 41.83], [2.66, 7.33, 41.76], [-1.4, 1.42, 41.38], [1.64, 8.3, 40.76], [-1.93, 4.74, 40.27], [1.01, 5.43, 40.22], [0.58, 7.1, 40.01], [-0.32, 4.39, 39.71], [-1.19, 1.64, 39.68], [-3.09, 3.55, 39.68], [1.59, 2.48, 39.64], [2.49, 5.19, 39.35], [-0.89, 7.34, 39.14], [-0.02, 2.82, 39.1], [3.55, 6.38, 38.6], [-3.32, 3.34, 37.96], [4.56, 5.42, 37.58], [2.73, 7.43, 37.54], [-0.8, 6.94, 37.46], [0.13, 2.78, 37.37], [-2.19, 4.31, 37.06], [-2.15, 6.03, 36.81], [-0.03, 8.15, 36.47], [-0.99, 3.37, 36.21], [2.62, 6.99, 35.86], [2.59, 5.26, 35.62], [1.08, 7.56, 35.3], [-1.75, 2.16, 35.22], [1.77, 2.65, 35.13], [-0.21, 4.47, 35.09], [1.45, 4.29, 34.72], [-1.22, 5.43, 34.07], [0.94, 7.6, 33.58], [-1.85, 2.56, 33.54], [-2.28, 4.24, 33.32], [2.54, 7.26, 33.03], [1.67, 4.51, 33.0], [-0.23, 6.42, 32.99], [4.45, 5.35, 32.96], [-0.38, 2.33, 32.67], [-3.76, 4.48, 32.46], [2.84, 5.69, 32.41], [0.69, 3.51, 31.92], [-0.46, 6.22, 31.31], [1.67, 2.54, 30.9], [-0.1, 4.59, 30.87], [-3.65, 4.08, 30.79], [2.96, 5.54, 30.69], [0.65, 7.17, 30.44], [0.77, 8.87, 30.14], [-2.87, 5.3, 29.83], [1.79, 6.15, 29.59], [-0.23, 4.17, 29.2], [-0.26, 2.47, 28.93], [-1.78, 4.75, 28.65], [0.95, 5.16, 28.43], [4.75, 5.66, 28.33], [2.63, 7.3, 28.72], [-1.52, 1.6, 28.11], [1.83, 8.15, 27.47], [-1.85, 4.35, 26.99], [0.64, 5.75, 26.77], [0.84, 7.35, 26.43], [-0.74, 5.08, 26.05], [-2.26, 2.73, 26.81], [-2.3, 8.57, 46.3], [0.51, 9.39, 46.49], [-4.05, 6.31, 46.14], [-8.06, 8.59, 45.78], [-0.94, 9.24, 45.79], [-3.13, 7.46, 45.4], [-4.33, 10.03, 44.22], [-2.12, 6.54, 44.17], [-4.04, 8.39, 44.18], [-7.5, 7.98, 44.22], [-0.77, 9.51, 44.04], [-3.08, 11.03, 43.73], [-3.05, 12.78, 43.51], [-6.73, 9.13, 43.18], [-1.88, 10.04, 42.88], [-4.07, 7.91, 42.53], [-4.09, 6.21, 42.28], [-5.61, 8.52, 41.99], [-2.72, 8.86, 41.9], [0.85, 9.35, 41.83], [-1.16, 11.15, 41.76], [-5.22, 5.25, 41.38], [-2.18, 12.12, 40.76], [-5.74, 8.56, 40.27], [-2.8, 9.25, 40.22], [-3.24, 10.93, 40.01], [-4.14, 8.22, 39.71], [-5.01, 5.47, 39.68], [-6.91, 7.38, 39.68], [-2.23, 6.31, 39.64], [-1.33, 9.02, 39.35], [-4.71, 11.17, 39.14], [-3.84, 6.65, 39.1], [-0.27, 10.2, 38.6], [-7.13, 7.16, 37.96], [0.74, 9.25, 37.58], [-1.09, 11.26, 37.54], [-4.62, 10.76, 37.46], [-3.69, 6.6, 37.37], [-6.0, 8.13, 37.06], [-5.97, 9.85, 36.81], [-3.85, 11.97, 36.47], [-4.81, 7.2, 36.21], [-1.19, 10.81, 35.86], [-1.23, 9.09, 35.62], [-2.73, 11.38, 35.3], [-5.57, 5.98, 35.22], [-2.05, 6.48, 35.13], [-4.03, 8.29, 35.09], [-2.36, 8.12, 34.72], [-5.04, 9.25, 34.07], [-2.88, 11.43, 33.58], [-5.67, 6.39, 33.54], [-6.1, 8.06, 33.32], [-1.28, 11.08, 33.03], [-2.14, 8.33, 33.0], [-4.05, 10.24, 32.99], [0.63, 9.17, 32.96], [-4.19, 6.15, 32.67], [-7.58, 8.3, 32.46], [-0.97, 9.51, 32.41], [-3.13, 7.35, 31.93], [-4.25, 10.09, 31.27], [-2.12, 6.38, 30.94], [-3.88, 8.45, 30.86], [-7.52, 7.94, 30.74], [-0.8, 9.48, 30.66], [-3.11, 11.05, 30.33], [-3.13, 12.77, 30.04], [-6.72, 9.14, 29.76], [-1.88, 10.15, 29.49], [-3.99, 8.03, 29.2], [-4.05, 6.3, 29.03], [-5.53, 8.59, 28.62], [-2.73, 9.01, 28.43], [0.95, 9.35, 28.46], [-1.05, 11.3, 28.45], [-5.14, 5.25, 28.24], [-2.03, 12.26, 27.28], [-5.64, 8.36, 26.92], [-3.16, 9.63, 26.88], [-2.67, 11.05, 26.28], [-4.28, 8.71, 26.09], [-6.87, 7.54, 26.26], [-6.12, 12.39, 46.3], [-3.31, 13.21, 46.49], [-7.86, 10.13, 46.14], [-0.42, 0.94, 45.78], [-4.76, 13.06, 45.79], [-6.95, 11.28, 45.4], [-8.15, 13.85, 44.22], [-5.93, 10.37, 44.17], [-7.85, 12.21, 44.18], [0.13, 0.33, 44.22], [-4.59, 13.33, 44.04], [-6.9, 14.85, 43.73], [4.58, 5.13, 43.51], [0.91, 1.49, 43.18], [-5.7, 13.87, 42.88], [-7.88, 11.73, 42.53], [-7.91, 10.04, 42.28], [-9.43, 12.34, 41.99], [-6.53, 12.68, 41.9], [-2.97, 13.17, 41.83], [-4.97, 14.97, 41.76], [-9.03, 9.07, 41.38], [-5.99, 15.94, 40.76], [-9.56, 12.38, 40.27], [-6.62, 13.08, 40.22], [-7.06, 14.75, 40.01], [-7.96, 12.04, 39.71], [-8.82, 9.29, 39.68], [-10.73, 11.2, 39.68], [-6.05, 10.13, 39.64], [-5.15, 12.84, 39.35], [2.92, 3.52, 39.14], [-7.65, 10.47, 39.1], [-4.08, 14.03, 38.6], [-10.95, 10.98, 37.96], [-3.07, 13.07, 37.58], [-4.91, 15.08, 37.54], [3.02, 3.11, 37.46], [-7.51, 10.43, 37.37], [-9.82, 11.96, 37.06], [1.67, 2.21, 36.81], [3.78, 4.33, 36.47], [-8.62, 11.02, 36.21], [-5.01, 14.63, 35.86], [-5.05, 12.91, 35.62], [-6.55, 15.2, 35.3], [-9.39, 9.81, 35.22], [-5.87, 10.3, 35.13], [-7.85, 12.12, 35.09], [-6.18, 11.94, 34.72], [-8.86, 13.07, 34.07], [-6.7, 15.25, 33.58], [-9.49, 10.21, 33.54], [-9.92, 11.88, 33.32], [-5.09, 14.91, 33.03], [-5.96, 12.16, 33.0], [-7.87, 14.07, 32.99], [-3.18, 13.0, 32.96], [-8.01, 9.97, 32.67], [0.06, 0.65, 32.46], [-4.79, 13.34, 32.41], [-6.94, 11.17, 31.92], [-8.13, 13.87, 31.29], [-5.93, 10.21, 30.9], [-7.75, 12.24, 30.86], [0.11, 0.29, 30.76], [-4.69, 13.18, 30.71], [-7.02, 14.83, 30.4], [4.54, 5.08, 30.05], [0.9, 1.46, 29.74], [-5.85, 13.83, 29.62], [-7.86, 11.81, 29.18], [-7.88, 10.1, 28.9], [-9.39, 12.39, 28.59], [-6.57, 12.72, 28.48], [-3.03, 13.26, 28.34], [-5.03, 15.04, 28.83], [-9.21, 9.26, 28.14], [-5.83, 15.82, 27.5], [-9.41, 11.91, 26.91], [-6.85, 13.26, 26.82], [-6.79, 14.87, 26.56], [-8.02, 12.28, 26.12], [-9.89, 10.27, 26.81]], "largest_force_eV_per_A": 0.065}, "notes_on_the_results": {"warnings": ["Pb₂OClF's bare levels, and so the dipole, are those of its partly filled plane, and may be far from a real surface's. So may the line-up, where the crystals hardly bond.", "Alone, the slab of Si₃N₄ has states deep in its gap, as a face that isn't fully reconstructed does. Its bare levels, the dipole and the work may therefore be far from a real surface's, and so may the line-up where the crystals hardly bond.", "The joined cell has rearranged, moving an atom of Cl in Pb₂OClF by 3.2 Å and an atom of N in Si₃N₄ by 1.3 Å, and another search could end elsewhere.", "Alone, the slab of Si₃N₄ has rearranged, moving an atom of N by 1.3 Å, much as in the joined cell. Its bare levels are that slab's, and the work is measured against it."]}, "run_times": ["structure search with the learned potential PET-MAD and D3 (372 atoms): 2,456 s on 16 vCPUs (AMD EPYC).", "r²SCAN+rVV10 potentials and edges of a bulk crystal in our DFT code, 2 runs (10 to 28 atoms): 8 s each on 16 vCPUs (AMD EPYC).", "HSE06 band edges of a bulk crystal in our DFT code, 2 runs (10 to 28 atoms): 8 to 12 s each on 16 vCPUs (AMD EPYC).", "r²SCAN+rVV10 relaxation of a slab in our DFT code, 7 runs (120 to 372 atoms): 149 to 4,251 s each on 16 vCPUs (Intel Xeon).", "r²SCAN+rVV10 single point of a slab in our DFT code, 2 runs (372 atoms): 310 to 395 s each on 60 vCPUs (Intel Xeon).", "r²SCAN+rVV10 single point of a slab in our DFT code, 3 runs (120 to 252 atoms): 130 to 503 s each on 16 vCPUs (Intel Xeon)."]}